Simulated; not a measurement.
{"series": "Mn clusters on Cu(111)", "what_changes": "the number of atoms", "about": "These values are gathered from the members' own records, and the series may have further members that aren't given here. A pair of members is compared in the methods that have both. The methods disagree on it if two put it in opposite orders, each by more than any stated margin, and it's otherwise too close to tell if one is within that margin. Signs are counted likewise. A percentage is null where the mean size is within the margin. Agreement between methods doesn't show that they're right.", "quantities": [{"quantity": "binding of the last atom, against a lone adatom, in eV", "methods_and_checks": ["Slab DFT in our DFT code, on the lowest flat and heaped clusters that a search with learned potentials and DFT found. Each semilocal method relaxed those, and any hybrid's or VASP's values are single points. A positive binding is a gain. One that breaks or much stretches a bond of the slab counts as reacted, and is used only where no other was found, or where most clusters react. A cluster is heaped if an atom sits on top of others, or stands over 1.2 Å above one and clearly further from the slab, so an upright one counts. Any other is called flat, and can be tilted, puckered or even three-dimensional. Either may be a saddle. This method missed our own marks against measurements. In r²SCAN+rVV10, dimers' binding on metals had a median error of 47% (0.09 eV; always guessing the measured median gives 34%), too strong in 6 of 14, with the right sign in 10 of 11 changes over 0.1 eV. Lone atoms' binding, nearly all on metals, had a median error of 26% (0.53 eV; always guessing the measured median gives 15%), too strong in 21 of 26, with the right sign in 48 of 62 changes over 0.1 eV. Whether the flat cluster of six is the lower gave the observed wetting in 50 of 59 pairs, and wrongly said 'wets' in 9 and 'does not wet' in 0, while guessing that metals alone are wetted gets 50. No nitride, silica or passivated face was among these. The search can miss a form's lowest cluster, and the slab, its mesh or a sheet's cell can be too small. A search of twice the effort from another seed, on 25 random pairs whose surface mostly stays intact, ended over 0.1 eV lower for 8 of 129 structures and as much higher for 1 (by at most 1.2 eV, or 11% of that one's binding against free atoms). It found 6 forms that the first hadn't, and missed 3. With a denser mesh (and a metal one layer thicker) or a wider sheet, the binding per atom of 12 clusters of four against free atoms moved by at most 0.09 eV (2%). Heaped less flat moved by at most 0.11 eV (10% of its mean size), but for one case whose new search missed the lowest heap, by 2.0 eV."], "members": [{"member": "2 atoms", "r²SCAN+rVV10": 0.01, "RPBE": 0.05, "PBEsol": 0.11}, {"member": "3 atoms", "r²SCAN+rVV10": 0.35, "RPBE": 0.5, "PBEsol": 0.64}, {"member": "4 atoms", "r²SCAN+rVV10": 0.26, "RPBE": 0.4, "PBEsol": 0.56}, {"member": "5 atoms", "r²SCAN+rVV10": 0.42, "RPBE": 0.53, "PBEsol": 0.72}, {"member": "6 atoms", "r²SCAN+rVV10": 0.45, "RPBE": 0.61, "PBEsol": 0.69}], "agreement": {"margin": 0.05, "all methods": {"on_each_member's_sign": {"agree": 4, "disagree": 0, "too_close_to_tell": 1}, "on_each_pair's_order": {"agree": 7, "disagree": 0, "too_close_to_tell": 3}}, "RPBE against r²SCAN+rVV10": {"on_each_member's_sign": {"agree": 4, "disagree": 0, "too_close_to_tell": 1}, "on_each_pair's_order": {"agree": 8, "disagree": 0, "too_close_to_tell": 2}, "mean_difference": 0.12, "mean_absolute_difference_as_percent_of_the_mean_size": 40.3, "mean_absolute_difference_in_changes_between_members_as_percent_of_their_mean_size": 26.9}, "PBEsol against r²SCAN+rVV10": {"on_each_member's_sign": {"agree": 4, "disagree": 0, "too_close_to_tell": 1}, "on_each_pair's_order": {"agree": 8, "disagree": 0, "too_close_to_tell": 2}, "mean_difference": 0.246, "mean_absolute_difference_as_percent_of_the_mean_size": 82.6, "mean_absolute_difference_in_changes_between_members_as_percent_of_their_mean_size": 44.2}}}, {"quantity": "heaped less flat, for the whole cluster (positive if flat is lower), in eV", "methods_and_checks": ["Slab DFT in our DFT code, on the lowest flat and heaped clusters that a search with learned potentials and DFT found. Each semilocal method relaxed those, and any hybrid's or VASP's values are single points. A positive binding is a gain. One that breaks or much stretches a bond of the slab counts as reacted, and is used only where no other was found, or where most clusters react. A cluster is heaped if an atom sits on top of others, or stands over 1.2 Å above one and clearly further from the slab, so an upright one counts. Any other is called flat, and can be tilted, puckered or even three-dimensional. Either may be a saddle. This method missed our own marks against measurements. In r²SCAN+rVV10, dimers' binding on metals had a median error of 47% (0.09 eV; always guessing the measured median gives 34%), too strong in 6 of 14, with the right sign in 10 of 11 changes over 0.1 eV. Lone atoms' binding, nearly all on metals, had a median error of 26% (0.53 eV; always guessing the measured median gives 15%), too strong in 21 of 26, with the right sign in 48 of 62 changes over 0.1 eV. Whether the flat cluster of six is the lower gave the observed wetting in 50 of 59 pairs, and wrongly said 'wets' in 9 and 'does not wet' in 0, while guessing that metals alone are wetted gets 50. No nitride, silica or passivated face was among these. The search can miss a form's lowest cluster, and the slab, its mesh or a sheet's cell can be too small. A search of twice the effort from another seed, on 25 random pairs whose surface mostly stays intact, ended over 0.1 eV lower for 8 of 129 structures and as much higher for 1 (by at most 1.2 eV, or 11% of that one's binding against free atoms). It found 6 forms that the first hadn't, and missed 3. With a denser mesh (and a metal one layer thicker) or a wider sheet, the binding per atom of 12 clusters of four against free atoms moved by at most 0.09 eV (2%). Heaped less flat moved by at most 0.11 eV (10% of its mean size), but for one case whose new search missed the lowest heap, by 2.0 eV."], "members": [{"member": "4 atoms", "r²SCAN+rVV10": 1.05, "RPBE": 0.67, "PBEsol": 0.96}, {"member": "5 atoms", "r²SCAN+rVV10": 0.73, "RPBE": 0.42, "PBEsol": 0.53}, {"member": "6 atoms", "r²SCAN+rVV10": 0.77, "RPBE": 0.48, "PBEsol": 0.45}], "agreement": {"margin": 0.05, "all methods": {"on_each_member's_sign": {"agree": 3, "disagree": 0}, "on_each_pair's_order": {"agree": 2, "disagree": 1}}, "RPBE against r²SCAN+rVV10": {"on_each_member's_sign": {"agree": 3, "disagree": 0}, "on_each_pair's_order": {"agree": 2, "disagree": 0, "too_close_to_tell": 1}, "mean_difference": -0.327, "mean_absolute_difference_as_percent_of_the_mean_size": 38.4, "mean_absolute_difference_in_changes_between_members_as_percent_of_their_mean_size": 28.1}, "PBEsol against r²SCAN+rVV10": {"on_each_member's_sign": {"agree": 3, "disagree": 0}, "on_each_pair's_order": {"agree": 2, "disagree": 0, "too_close_to_tell": 1}, "mean_difference": -0.203, "mean_absolute_difference_as_percent_of_the_mean_size": 23.9, "mean_absolute_difference_in_changes_between_members_as_percent_of_their_mean_size": 71.9}}}]}